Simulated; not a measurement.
{"series": "Wet etching by water, helped by F⁻, with 3 further water molecules: Si–NHSiH₃, with NH₂ or OH on the centre", "what_changes": "the number of OH groups on the centre", "about": "These values are gathered from the members' own records, and the series may have further members that aren't given here. A pair of members is compared in the methods that have both. The methods disagree on it if two put it in opposite orders, each by more than any stated margin, and it's otherwise too close to tell if one is within that margin. Signs are counted likewise. A percentage is null where the mean size is within the margin. Agreement between methods doesn't show that they're right.", "quantities": [{"quantity": "the free-energy barrier at 25 °C, in kJ/mol, as the largest rise from the separate reactants, their complex or an intermediate", "methods_and_checks": ["Each cluster is a free molecule, whose name gives the bond that breaks after a dash, or as atoms 1 and 2 of its SMILES, and one step's rate isn't a film's etch rate. The functionals' values are def2-TZVPD single points by PySCF 2.15.1, in SMD water unless another continuum is named, on B3LYP-D4's structures, which a learned potential proposed, and with B3LYP-D4's vibrations. Any CCSD(T) is Psi4 1.11's DLPNO, with MP2's correction to the basis limit and ωB97M-V's solvation. The separate reactants are the cluster alone, and the etchant with its waters, each at 1 mol/L but for water, which is pure. Every method's barrier is along the path whose top is the lowest found by ωB97M-V, though it may start from a minimum beside that path, and every method's highest free energy is on that same path, which needn't be the lowest by the other methods. These calculations missed their check against measurements. ωB97M-V's barriers are 13 kJ/mol (17%) off on average for molecules in water, and order 49 of 53 clearly different pairs rightly, but its differences are about as far off as the measured ones are large. Against films' etch rates it's 27 kJ/mol (30%) off for Si, Ge and their compounds, and 44 (54%) too low for metals' oxides. It orders only 24 of 35 clear pairs of films rightly, and wrongly makes nitride faster than silica in dilute HF, and Ge slower than Si in H₂O₂.", "Water's own path also runs in such a bath, so a barrier above water's doesn't mean that this etchant slows the step."], "members": [{"member": "Si(NH₂)₃–NHSiH₃", "note": "Associative.", "ωB97M-V": 106.4, "PBE0-D3(BJ)": 92.9, "r²SCAN-D4": 85.1, "LC-ωPBE-D3(BJ)": 101.1, "ωB97M-V in C-PCM": 107.9}, {"member": "Si(NH₂)₂(OH)–NHSiH₃", "note": "Associative.", "ωB97M-V": 93.1, "PBE0-D3(BJ)": 92.3, "r²SCAN-D4": 81.7, "LC-ωPBE-D3(BJ)": 95.9, "ωB97M-V in C-PCM": 92.8}, {"member": "Si(OH)₃–NHSiH₃", "note": "Direct.", "ωB97M-V": 92.5, "PBE0-D3(BJ)": 91.6, "r²SCAN-D4": 82.5, "LC-ωPBE-D3(BJ)": 98.2, "ωB97M-V in C-PCM": 89.0}], "agreement": {"margin": 4.0, "all methods": {"on_each_member's_sign": {"agree": 3, "disagree": 0}, "on_each_pair's_order": {"agree": 0, "disagree": 0, "too_close_to_tell": 3}}, "PBE0-D3(BJ) against ωB97M-V": {"on_each_member's_sign": {"agree": 3, "disagree": 0}, "on_each_pair's_order": {"agree": 0, "disagree": 0, "too_close_to_tell": 3}, "mean_difference": -5.07, "mean_absolute_difference_as_percent_of_the_mean_size": 5.2, "mean_absolute_difference_in_changes_between_members_as_percent_of_their_mean_size": 91.4}, "r²SCAN-D4 against ωB97M-V": {"on_each_member's_sign": {"agree": 3, "disagree": 0}, "on_each_pair's_order": {"agree": 0, "disagree": 0, "too_close_to_tell": 3}, "mean_difference": -14.2, "mean_absolute_difference_as_percent_of_the_mean_size": 14.6, "mean_absolute_difference_in_changes_between_members_as_percent_of_their_mean_size": 81.3}, "LC-ωPBE-D3(BJ) against ωB97M-V": {"on_each_member's_sign": {"agree": 3, "disagree": 0}, "on_each_pair's_order": {"agree": 1, "disagree": 0, "too_close_to_tell": 2}, "mean_difference": 1.07, "mean_absolute_difference_as_percent_of_the_mean_size": 4.7, "mean_absolute_difference_in_changes_between_members_as_percent_of_their_mean_size": 79.1}, "ωB97M-V in C-PCM against ωB97M-V": {"on_each_member's_sign": {"agree": 3, "disagree": 0}, "on_each_pair's_order": {"agree": 2, "disagree": 0, "too_close_to_tell": 1}, "mean_difference": -0.767, "mean_absolute_difference_as_percent_of_the_mean_size": 1.8, "mean_absolute_difference_in_changes_between_members_as_percent_of_their_mean_size": 36.0}}}, {"quantity": "the path's highest free energy above the separate reactants at 25 °C, in kJ/mol", "methods_and_checks": ["Each cluster is a free molecule, whose name gives the bond that breaks after a dash, or as atoms 1 and 2 of its SMILES, and one step's rate isn't a film's etch rate. The functionals' values are def2-TZVPD single points by PySCF 2.15.1, in SMD water unless another continuum is named, on B3LYP-D4's structures, which a learned potential proposed, and with B3LYP-D4's vibrations. Any CCSD(T) is Psi4 1.11's DLPNO, with MP2's correction to the basis limit and ωB97M-V's solvation. The separate reactants are the cluster alone, and the etchant with its waters, each at 1 mol/L but for water, which is pure. Every method's barrier is along the path whose top is the lowest found by ωB97M-V, though it may start from a minimum beside that path, and every method's highest free energy is on that same path, which needn't be the lowest by the other methods. These calculations missed their check against measurements. ωB97M-V's barriers are 13 kJ/mol (17%) off on average for molecules in water, and order 49 of 53 clearly different pairs rightly, but its differences are about as far off as the measured ones are large. Against films' etch rates it's 27 kJ/mol (30%) off for Si, Ge and their compounds, and 44 (54%) too low for metals' oxides. It orders only 24 of 35 clear pairs of films rightly, and wrongly makes nitride faster than silica in dilute HF, and Ge slower than Si in H₂O₂.", "Water's own path also runs in such a bath, so a barrier above water's doesn't mean that this etchant slows the step."], "members": [{"member": "Si(NH₂)₃–NHSiH₃", "ωB97M-V": 106.4, "PBE0-D3(BJ)": 92.9, "r²SCAN-D4": 85.1, "LC-ωPBE-D3(BJ)": 101.1, "ωB97M-V in C-PCM": 107.9}, {"member": "Si(NH₂)₂(OH)–NHSiH₃", "ωB97M-V": 93.1, "PBE0-D3(BJ)": 92.3, "r²SCAN-D4": 81.7, "LC-ωPBE-D3(BJ)": 95.9, "ωB97M-V in C-PCM": 92.8}, {"member": "Si(OH)₃–NHSiH₃", "ωB97M-V": 92.5, "PBE0-D3(BJ)": 91.6, "r²SCAN-D4": 82.5, "LC-ωPBE-D3(BJ)": 98.2, "ωB97M-V in C-PCM": 89.0}], "agreement": {"margin": 4.0, "all methods": {"on_each_member's_sign": {"agree": 3, "disagree": 0}, "on_each_pair's_order": {"agree": 0, "disagree": 0, "too_close_to_tell": 3}}, "PBE0-D3(BJ) against ωB97M-V": {"on_each_member's_sign": {"agree": 3, "disagree": 0}, "on_each_pair's_order": {"agree": 0, "disagree": 0, "too_close_to_tell": 3}, "mean_difference": -5.07, "mean_absolute_difference_as_percent_of_the_mean_size": 5.2, "mean_absolute_difference_in_changes_between_members_as_percent_of_their_mean_size": 91.4}, "r²SCAN-D4 against ωB97M-V": {"on_each_member's_sign": {"agree": 3, "disagree": 0}, "on_each_pair's_order": {"agree": 0, "disagree": 0, "too_close_to_tell": 3}, "mean_difference": -14.2, "mean_absolute_difference_as_percent_of_the_mean_size": 14.6, "mean_absolute_difference_in_changes_between_members_as_percent_of_their_mean_size": 81.3}, "LC-ωPBE-D3(BJ) against ωB97M-V": {"on_each_member's_sign": {"agree": 3, "disagree": 0}, "on_each_pair's_order": {"agree": 1, "disagree": 0, "too_close_to_tell": 2}, "mean_difference": 1.07, "mean_absolute_difference_as_percent_of_the_mean_size": 4.7, "mean_absolute_difference_in_changes_between_members_as_percent_of_their_mean_size": 79.1}, "ωB97M-V in C-PCM against ωB97M-V": {"on_each_member's_sign": {"agree": 3, "disagree": 0}, "on_each_pair's_order": {"agree": 2, "disagree": 0, "too_close_to_tell": 1}, "mean_difference": -0.767, "mean_absolute_difference_as_percent_of_the_mean_size": 1.8, "mean_absolute_difference_in_changes_between_members_as_percent_of_their_mean_size": 36.0}}}]}